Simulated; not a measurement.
{"reaction": "MoF6 + SiHCl3 → Mo(SiCl3)F5 + HF", "what": "Silylation in the gas: the SiCl3 of SiHCl3 takes the place of F on Mo, and that leaves with its H.", "about": "One reaction of two uncharged molecules in the gas. The first is a precursor for atomic layer or chemical vapour deposition, a fragment of one or the product of its earlier exchanges, and the other a co-reactant, etchant, by-product or radical that it may meet. Such reactions run where doses overlap, and are only analogues of those on a surface. The reaction was listed by rule, so the same pair may react faster in another way, and its molecules may never have been made. Each is taken as a monomer, though some, such as BH3 and many of Al's, dimerise. Formulas show which atoms are joined, and no multiple bonds.", "method": {"program": "PySCF 2.15.1, in Gaussian basis sets with density fitting. Elements beyond Kr have scalar-relativistic core potentials, and lighter ones no relativity.", "search": "The learned potential OrbMol-v2 searched each molecule's shapes, conformers and spins. It sought the path from random guesses with the bonds half made, and by drawing the free molecules together, and followed each saddle down on both sides. Isomers of one complex are taken to interconvert freely.", "structures": "The lowest few forms of each molecule and the lowest path's saddles were relaxed in ωB97X-D3(BJ), in def2-TZVP with def2-SVP on C and H. So were that path's intermediates, and the reactants' complex and the deepest one where the potential binds them by over 34 kJ/mol, in one whole spin. That functional also gave the harmonic vibrations (by finite differences), the dipoles, the Mayer bond orders and the Hirshfeld charges, whose free atoms are spherical, spin-restricted Hartree–Fock ones.", "energies": "Single points on those structures in def2-TZVPD, with no counterpoise correction. ωB97M-V is the main method, and each molecule has the spin that is lowest in it. Open shells are unrestricted, and so is a singlet saddle, pair's complex or molecule with a partly filled d shell, where ωB97X-D3(BJ) finds that lower. Those states were tested for stability only in that functional, from which the others start. The d⁰ molecules of Cr, Ru and Os were tested too, unless a doubt says otherwise, but are taken as open shells only where all four functionals prefer that by 8 kJ/mol or more, since exact exchange favours it. Other singlet molecules are restricted and untested. r²SCAN has no exact exchange, and usually puts barriers too low. Spin–orbit coupling is left out, but for the levels of free O, OH and halogen atoms, which are from separate first-order PBE0 runs in our DFT code.", "CCSD(T)": "On restricted Hartree–Fock orbitals with a frozen core, in def2-TZVPP, plus MP2's change on going to def2-QZVPP. It isn't extrapolated to a complete basis. Transition metals' outer s and p shells, and the d shells of Ga to Br and In to I, are correlated in these valence bases with no counterpoise correction, which overbinds their saddles and complexes (by up to 26 kJ/mol, or 39%, in a few tests in MP2).", "thermal_terms": "Ideal gases at 1 bar, of rigid rotors with unscaled harmonic vibrations, each in one conformer. The entropy of modes under about 100 cm⁻¹ is damped by Grimme's formula. All the methods share these terms."}, "known_errors": ["Against measurements on small molecules, ωB97M-V missed three of our five marks. Its reaction enthalpies are off by 7 kJ/mol on average (8%) in 27 cases with no transition metal, which passed, and by 20 (24%) in 14 with one, which missed. Its 16 rates of abstraction are off threefold on average, which passed. Its 12 other rates are off twentyfold, and their changes between like cases by 106%, which missed. The worst are its only two of transition metals: Ti(NMe2)4 with NH3 is ten million times too slow, for no known reason, and Fe(CO)4 with H2, which changes spin, 20,000 times too fast. Its 20 activation energies are off by 7 kJ/mol (42%), which missed. In that order CCSD(T), which lacks that Ti case, is off by 6%, 16%, elevenfold, eightfold and 21%. Four more cases have no calculated rate. Nearly all the rates are of silanes and germanes, and none is of Mo, W, Ru, Rh or Ir, nor of an exchange between centres, a silylation, an addition to an oxo or a transfer of O.", "In 47 random cases with a rate, most of them small, a separate search from other random starts gave one over ten times higher in 1 (2%), by 300,000 times, and over ten times lower in 2.", "DFT refines only the potential's lowest saddle for a stage, unless that fails. "], "molecules": {"MoF6": {"spin": "singlet", "reacting_bonds": ["Mo–F 1.82 Å, order 0.97"], "charges_e": ["Mo +1.15"], "dipole_D": 0.0, "symmetry_number": 24}, "SiHCl3": {"spin": "singlet", "reacting_bonds": ["H–Si 1.47 Å, order 0.94"], "dipole_D": 0.83, "symmetry_number": 3}, "Mo(SiCl3)F5": {"spin": "singlet", "reacting_bonds": ["Mo–Si 2.53 Å, order 0.85"], "charges_e": ["Mo +0.94"], "dipole_D": 1.58, "symmetry_number": 1}, "HF": {"spin": "singlet", "reacting_bonds": ["H–F 0.93 Å, order 0.97"], "dipole_D": 1.9, "symmetry_number": 1}}, "reaction_enthalpy_at_298_K_kJ_mol": {"ωB97M-V": 80.7, "PW6B95-D3(BJ)": 77.6, "PBE0-D3(BJ)": 81.9, "r²SCAN-D4": 116.8, "CCSD(T)": 78.2, "range": "39.2 kJ/mol, 45% of their mean size", "signs": "agree"}, "of_which_zero_point_kJ_mol": -2.0, "reaction_entropy_at_298_K_J_mol_K": -5.0, "ωB97M-V_reaction_free_energy_at_1_bar_kJ_mol": {"100 °C": 83.4, "200 °C": 84.8, "300 °C": 86.2, "400 °C": 87.6}, "paths": [{"whole_spin": "singlet", "tries": 240, "path": "None was found, which doesn't show that the reaction is slow."}], "run_times": ["search over shapes, conformers and spins, with the learned potential OrbMol-v2, 4 runs (2 to 10 atoms): 12 to 28 s each on 4 vCPUs (AMD EPYC).", "ωB97X-D3(BJ) relaxations and vibrations, and single points in four functionals, in PySCF, 2 runs (5 to 7 atoms): 83 to 222 s each on 8 vCPUs (Intel Xeon).", "ωB97X-D3(BJ) relaxations and vibrations, and single points in four functionals, in PySCF (10 atoms): 1,316 s on 16 vCPUs (AMD EPYC).", "ωB97X-D3(BJ) relaxations and vibrations, and single points in four functionals, in PySCF (2 atoms): 10 s on 4 vCPUs (AMD EPYC).", "search for a reaction's path, with the learned potential OrbMol-v2, 2 runs (12 atoms): 244 to 516 s each on 16 vCPUs (AMD EPYC, Intel Xeon).", "CCSD(T) in a triple-zeta basis, and MP2 in that and a quadruple-zeta one, in PySCF (7 atoms): 585 s on 16 vCPUs (AMD EPYC).", "CCSD(T) in a triple-zeta basis, and MP2 in that and a quadruple-zeta one, in PySCF, 2 runs (2 to 5 atoms): 4 to 143 s each on 4 vCPUs (AMD EPYC).", "CCSD(T) in a triple-zeta basis, and MP2 in that and a quadruple-zeta one, in PySCF (10 atoms): 3,764 s on 32 vCPUs (AMD EPYC)."]}